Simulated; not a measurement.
{"material": "P-31m PbSb₂O₆(10-12) on F-43m GaP(100)", "family": "junctions of semiconductors and insulators", "design": {"substrate": "GaP", "film": "PbSb2O6", "fit": 1}, "method": "One abrupt interface between two stoichiometric slabs in vacuum, at 0 K, with the film strained to the substrate. Indices are on the axes of each space group's standard setting. Each crystal was relaxed beforehand in r²SCAN+rVV10 in VASP. The learned potential PET-MAD ranked its faces and endings, and with D3 chose the arrangement, and but for magnetic metals and some other magnets set the film's thinning and inner displacements and each slab's far face, which DFT holds as they are. r²SCAN+rVV10 in our DFT code (PAW, 480 eV, dipole correction) relaxed up to 6 Å on each side of the interface, and the same atoms of each slab alone, for up to three pairs of endings. The values are those of the pair with the highest work of separation less the cost of its two cuts, which is the potential's less what the bare slabs gain in DFT. Band edges are those of the unstrained bulk crystals in HSE06, plus any spin–orbit shift from r²SCAN in VASP, lined up by the atoms' potentials in each slab's middle, and followed to the interface along any field there.", "check_against_measurements": {"summary": "The valence offsets were compared with published measurements on 103 pairs, whatever face was measured, and the conduction offsets on 40, many of them derived from measured gaps. They were 0.91 and 0.93 eV off (root mean square). Half of the valence offsets were within 0.38 eV, but 19 missed by over 1 eV, and the worst by 3.9 eV. Sorted afterwards, those with a face that is said to be made neutral by a partly filled plane, or with a warning of a field, did no better than predicting no change, and those with a gap of over 6 eV were about 1.2 eV off. The work and the dipole are unchecked. About a fifth of the library was added after this comparison: most of its magnets, ordered alloys and semimetals, every crystal of over 24 atoms, and those with Pr, Nd or a noble gas.", "properties": {"valence offset": {"bar": "missed, with a mean error in a change of 0.92 eV, against a bar of 0.35 and 1.76 for predicting no change", "least_change_taken_as_resolved": "0.95 eV"}, "conduction offset": {"bar": "missed, with a mean error in a change of 0.70 eV, against a bar of 0.35 and 1.42 for predicting no change", "least_change_taken_as_resolved": "0.95 eV"}}}, "known_limit": "Our DFT code often warns that a k-mesh, which is shifted off Γ, lacks the crystal's symmetry. For 107 bulk crystals with that warning, the HSE06 gaps were within 0.1 eV of VASP's. Its effect on the slabs is untested.", "warnings": ["Nothing tests how far the two crystals would react in time, or whether this interface could be grown. Other faces, endings or oxygen contents can give very different values."], "caution": "Some of these results are doubtful; see the notes after them.", "substrate": {"formula": "GaP", "space_group": "F-43m", "lattice_lengths_A": [5.434, 5.434, 5.434], "face": "(100)", "cells_in_the_ending": 2, "outer_planes_before_relaxing": "Ga, P₂ at 1.4 Å, Ga₂ at 2.7 Å", "on_the_relaxed_bare_face": "each element's outermost atom lies at a depth of 0.0 Å for Ga and 0.2 Å for P", "hse06_gap_eV": 2.21, "r2scan_rvv10_gap_without_spin_orbit_coupling_eV": 1.79, "spin_orbit_coupling_included": true, "bare_ionisation_energy_eV": 5.3, "bare_electron_affinity_eV": 3.08}, "film": {"formula": "PbSb2O6", "space_group": "P-31m", "lattice_lengths_A": [5.313, 5.313, 5.35], "face": "(10-12)", "cells_in_the_ending": 1, "outer_planes_before_relaxing": "SbO, O at 0.5 Å, PbO₂ at 1.0 Å, SbO at 1.6 Å", "on_the_relaxed_bare_face": "each element's outermost atom lies at a depth of 0.0 Å for O, 0.7 Å for Sb and 1.1 Å for Pb", "note": "The lattice lengths are the unstrained crystal's, and the bare levels the strained film's.", "hse06_gap_eV": 3.21, "r2scan_rvv10_gap_without_spin_orbit_coupling_eV": 2.53, "spin_orbit_coupling_included": true, "bare_ionisation_energy_eV": 7.32, "bare_electron_affinity_eV": 4.1}, "fit": "1 cell of PbSb₂O₆(10-12) on 4 of GaP(100), with [1-210] along [001], in 59.1 Å² and 128 atoms; the film is strained by +2.3% and +2.1% in the plane and −2.1% along its normal", "values": {"valence_offset_eV": -1.6, "conduction_offset_eV": -0.59, "work_of_separation_J_per_m2": 1.72, "shortest_distance_across_A": 1.84, "interface_dipole_eV": 0.42, "alignment": "staggered (type II), with the lower conduction edge in PbSb₂O₆ and the higher valence edge in GaP"}, "standard_errors": {}, "definitions": {"valence_offset_eV": "The film's valence edge less the substrate's.", "conduction_offset_eV": "The film's conduction edge less the substrate's.", "work_of_separation_J_per_m2": "The energy to part the interface into two relaxed slabs, with the film still strained.", "shortest_distance_across_A": "The shortest distance between an atom of the substrate and one of the film.", "interface_dipole_eV": "How far joining raises the film's levels against the substrate's, from where a common vacuum level puts them."}, "search": ["the learned potential PET-MAD, with D3's dispersion, relaxed 32 placings of 2 pairs of endings, and has a work of separation of 1.73 J/m² for this one", "GaP(100) is made neutral by a partly filled outer plane, and ends, before relaxing and in 2 cells of its face, in Ga, P₂ at 1.4 Å, Ga₂ at 2.7 Å", "PbSb₂O₆ ends, before relaxing and in one cell of its face, in SbO, O at 0.5 Å, PbO₂ at 1.0 Å, SbO at 1.6 Å"], "other_endings": ["in the same DFT with GaP ending in P, Ga₂ at 1.4 Å, P₂ at 2.7 Å, which ranks 0.05 J/m² behind: valence offset −2.16 eV, conduction offset −1.16 eV, dipole −1.55 eV and work of separation 2.03 J/m², with a bare ionisation energy of 6.70 eV for GaP and O–P nearest across (its joined cell's furthest atom, of O, moved 1.68 Å; less sure, for states deep in a bare slab's gap, a rearranged joined cell and the start of a reaction or of mixing)"], "bonding": "shortest distance across 1.84 Å (O–Ga, the film's atom first); contacts within 1.17 times their covalent radii and 0.7 Å of both atoms' shortest: O–Ga 6.8 per nm² at 1.84–1.99 Å, Sb–P 3.4 per nm² at 2.50–2.78 Å, Pb–P 1.7 per nm² at 2.87 Å", "structure": {"cell_A": [[3.843, 3.843, 0.0], [-7.685, 7.685, 0.0], [0.0, 0.0, 50.4]], "symbols": "Ga P P Ga Ga P P Ga Ga P P Ga Ga P P Ga Ga P P Ga Ga P P Ga Ga P P Ga Ga P P Ga Ga P P Ga Ga P P Ga Ga P P Ga Ga P P Ga Ga P P Ga Ga P P Ga O Sb O O Pb O O Sb O O Sb O O Pb O O Sb O O Sb O O Pb O O Sb O O Sb O O Pb O O Sb O O Sb O O Pb O O Sb O O Sb O O Pb O O Sb O O Sb O O Pb O O Sb O O Sb O O Pb O O Sb O", "substrate_atoms": 56, "positions_from_the_learned_potential_A": [[-1.92, 5.77, 7.2], [-1.92, 3.59, 7.33], [1.92, 4.1, 7.33], [-3.84, 3.84, 8.78], [0.0, 3.84, 8.78], [-0.0, 5.76, 10.16], [0.01, 1.92, 10.16], [-5.76, 9.61, 11.52], [-1.92, 1.92, 11.51], [-1.92, 3.84, 12.87], [1.92, 3.84, 12.87], [-0.0, 0.0, 14.23], [0.0, 3.84, 14.23], [0.0, 5.76, 15.59], [0.0, 1.92, 15.59], [-1.92, 5.76, 16.94], [-1.92, 1.92, 16.94], [-1.92, 3.84, 18.3], [1.92, 3.84, 18.3], [-3.85, 11.51, 19.66], [0.01, 3.89, 19.66], [0.0, 5.8, 21.04], [-0.05, 1.94, 20.96], [-5.77, 9.49, 22.2], [-1.92, 2.12, 22.41], [-1.86, 3.95, 23.91], [1.9, 3.8, 23.41], [0.22, 3.38, 24.98], [1.92, 1.92, 7.2], [-5.76, 7.43, 7.33], [-1.92, 7.94, 7.33], [-7.68, 7.68, 8.78], [-3.84, 7.68, 8.78], [-3.84, 9.61, 10.16], [-3.84, 5.76, 10.16], [-1.92, 5.76, 11.52], [-5.76, 5.76, 11.51], [-5.76, 7.69, 12.87], [-1.92, 7.69, 12.87], [-3.84, 3.84, 14.23], [-3.84, 7.69, 14.23], [-3.84, 9.61, 15.59], [-3.84, 5.76, 15.59], [-5.76, 9.61, 16.94], [-5.76, 5.76, 16.94], [-5.76, 7.69, 18.3], [-1.92, 7.69, 18.3], [-3.85, 3.87, 19.68], [-3.83, 7.63, 19.67], [-3.8, 9.56, 20.97], [-3.85, 5.76, 21.08], [-1.9, 5.8, 22.45], [-1.95, 9.52, 22.46], [-5.98, 7.72, 23.71], [-1.81, 7.64, 23.86], [-3.94, 7.78, 24.75], [-0.63, 4.61, 43.2], [0.52, 3.19, 42.49], [0.96, 1.44, 42.95], [-3.41, 4.38, 42.42], [-4.73, 7.91, 42.08], [2.12, 4.01, 42.04], [-2.21, 6.97, 41.86], [-1.74, 5.02, 41.57], [-0.79, 3.25, 41.03], [-5.48, 5.9, 40.99], [-0.72, 7.88, 40.86], [-0.28, 5.96, 40.53], [-4.32, 9.06, 40.08], [2.09, 5.05, 39.98], [-2.91, 4.75, 39.94], [-6.9, 7.87, 39.53], [-2.6, 9.79, 39.22], [-1.74, 8.01, 39.12], [1.36, 2.88, 38.65], [-5.47, 8.78, 38.43], [-4.99, 6.85, 38.15], [-1.38, 2.37, 37.78], [-2.55, 5.91, 37.69], [-3.74, 9.44, 37.6], [-0.15, 4.96, 37.23], [0.33, 3.03, 36.93], [1.21, 1.23, 36.73], [-3.43, 3.85, 36.38], [1.29, 5.89, 36.18], [1.77, 3.96, 35.88], [-2.33, 7.16, 35.52], [-3.51, 10.7, 35.43], [-0.84, 2.71, 35.34], [-4.94, 5.91, 34.97], [-0.62, 7.82, 34.67], [0.26, 6.02, 34.47], [-4.38, 8.64, 34.12], [-3.5, 6.84, 33.92], [-3.02, 4.91, 33.62], [-7.12, 8.11, 33.25], [-0.61, 3.96, 33.16], [-1.79, 7.5, 33.07], [1.79, 3.02, 32.7], [-5.42, 8.77, 32.4], [-4.53, 6.97, 32.2], [-1.49, 1.91, 31.85], [3.23, 3.95, 31.65], [-3.97, 9.7, 31.36], [-0.39, 5.22, 30.99], [-1.56, 8.76, 30.9], [-6.59, 8.45, 30.81], [-2.98, 3.95, 30.39], [1.32, 5.86, 30.14], [2.2, 4.06, 29.92], [-2.39, 6.64, 29.64], [-1.51, 4.86, 29.38], [-1.05, 2.94, 29.06], [-5.09, 6.24, 28.7], [1.3, 2.17, 28.5], [0.17, 5.55, 28.52], [-3.8, 8.78, 28.29], [-3.36, 6.86, 27.95], [-2.55, 5.03, 27.64], [-7.08, 7.64, 27.12], [-2.43, 9.7, 27.17], [-1.84, 7.8, 26.98], [1.58, 3.58, 26.34], [0.44, 6.97, 26.25], [-4.45, 6.6, 26.26], [-0.6, 1.96, 25.81], [3.35, 3.89, 25.43], [-3.69, 9.51, 25.61]], "relaxed_positions_A": [[-1.92, 5.77, 7.2], [-1.92, 3.59, 7.33], [1.92, 4.1, 7.33], [-3.84, 3.84, 8.78], [0.0, 3.84, 8.78], [-0.0, 5.76, 10.16], [0.01, 1.92, 10.16], [-5.76, 9.61, 11.52], [-1.92, 1.92, 11.51], [-1.92, 3.84, 12.87], [1.92, 3.84, 12.87], [0.0, 0.0, 14.23], [0.0, 3.84, 14.23], [0.0, 5.76, 15.59], [0.0, 1.92, 15.59], [-1.92, 5.76, 16.94], [-1.92, 1.92, 16.94], [-1.92, 3.84, 18.3], [1.92, 3.84, 18.3], [-3.85, 11.51, 19.66], [0.01, 3.89, 19.66], [0.01, 5.8, 21.05], [-0.05, 1.95, 20.97], [-5.77, 9.5, 22.21], [-1.91, 2.13, 22.42], [-1.86, 3.97, 23.94], [1.88, 3.81, 23.42], [0.22, 3.38, 25.01], [1.92, 1.92, 7.2], [-5.76, 7.43, 7.33], [-1.92, 7.94, 7.33], [-7.68, 7.68, 8.78], [-3.84, 7.68, 8.78], [-3.84, 9.61, 10.16], [-3.84, 5.76, 10.16], [-1.92, 5.76, 11.52], [-5.76, 5.76, 11.51], [-5.76, 7.69, 12.87], [-1.92, 7.69, 12.87], [-3.84, 3.84, 14.23], [-3.84, 7.69, 14.23], [-3.84, 9.61, 15.59], [-3.84, 5.76, 15.59], [-5.76, 9.61, 16.94], [-5.76, 5.76, 16.94], [-5.76, 7.69, 18.3], [-1.92, 7.69, 18.3], [-3.85, 3.87, 19.68], [-3.83, 7.64, 19.66], [-3.79, 9.56, 20.99], [-3.84, 5.76, 21.09], [-1.89, 5.8, 22.45], [-1.94, 9.53, 22.47], [-5.98, 7.73, 23.73], [-1.8, 7.63, 23.87], [-3.94, 7.77, 24.76], [-0.64, 4.57, 43.12], [0.51, 3.15, 42.41], [0.95, 1.4, 42.87], [-3.42, 4.34, 42.34], [-4.74, 7.86, 42.01], [2.11, 3.96, 41.96], [-2.22, 6.92, 41.78], [-1.75, 4.97, 41.49], [-0.8, 3.21, 40.95], [-5.48, 5.85, 40.92], [-0.73, 7.84, 40.78], [-0.29, 5.91, 40.45], [-4.32, 9.01, 40.0], [2.08, 5.01, 39.9], [-2.92, 4.7, 39.86], [-6.91, 7.82, 39.45], [-2.61, 9.74, 39.14], [-1.74, 7.96, 39.04], [1.35, 2.84, 38.57], [-5.48, 8.74, 38.36], [-5.0, 6.81, 38.08], [-1.39, 2.32, 37.7], [-2.56, 5.86, 37.61], [-3.74, 9.4, 37.52], [-0.16, 4.91, 37.15], [0.32, 2.98, 36.86], [1.2, 1.18, 36.66], [-3.44, 3.8, 36.3], [1.28, 5.85, 36.1], [1.76, 3.91, 35.81], [-2.34, 7.11, 35.44], [-3.51, 10.65, 35.35], [-0.85, 2.66, 35.26], [-4.95, 5.86, 34.89], [-0.63, 7.77, 34.59], [0.25, 5.97, 34.39], [-4.39, 8.6, 34.04], [-3.51, 6.8, 33.84], [-3.03, 4.86, 33.54], [-7.13, 8.06, 33.17], [-0.62, 3.92, 33.08], [-1.8, 7.46, 32.99], [1.78, 2.97, 32.62], [-5.43, 8.72, 32.33], [-4.54, 6.92, 32.13], [-1.5, 1.86, 31.77], [3.22, 3.91, 31.58], [-3.98, 9.66, 31.28], [-0.4, 5.17, 30.91], [-1.57, 8.71, 30.82], [-6.6, 8.41, 30.73], [-2.99, 3.9, 30.34], [1.31, 5.82, 30.05], [2.19, 4.03, 29.85], [-2.4, 6.6, 29.62], [-1.53, 4.82, 29.32], [-1.07, 2.9, 28.99], [-5.1, 6.22, 28.71], [1.28, 2.14, 28.41], [0.14, 5.5, 28.46], [-3.82, 8.76, 28.3], [-3.38, 6.85, 27.94], [-2.59, 5.02, 27.6], [-7.09, 7.62, 27.14], [-2.45, 9.69, 27.18], [-1.87, 7.8, 26.99], [1.61, 3.53, 26.36], [0.34, 6.99, 26.14], [-4.47, 6.59, 26.27], [-0.59, 1.93, 25.81], [3.35, 3.88, 25.44], [-3.67, 9.5, 25.6]], "largest_force_eV_per_A": 0.048}, "notes_on_the_results": {"warnings": ["GaP's bare levels, and so the dipole, are those of its partly filled plane, and may be far from a real surface's. So may the line-up, where the crystals hardly bond."]}, "run_times": ["structure search with the learned potential PET-MAD and D3 (128 atoms): 285 s on 16 vCPUs (Intel Xeon).", "r²SCAN+rVV10 potentials and edges of a bulk crystal in our DFT code, 2 runs (2 to 9 atoms): 3 to 5 s each on 16 vCPUs (AMD EPYC).", "HSE06 band edges of a bulk crystal in our DFT code, 2 runs (2 to 9 atoms): 8 to 10 s each on 16 vCPUs (AMD EPYC, Intel Xeon).", "r²SCAN+rVV10 relaxation of a slab in our DFT code, 5 runs (56 to 128 atoms): 43 to 615 s each on 16 vCPUs (AMD EPYC, Intel Xeon).", "r²SCAN+rVV10 single point of a slab in our DFT code, 5 runs (56 to 128 atoms): 28 to 102 s each on 16 vCPUs (AMD EPYC, Intel Xeon)."]}